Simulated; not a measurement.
{"film": "amorphous In–Ga–Zn oxide (In:Ga:Zn = 2:1:3)", "defect": "two H in an oxygen vacancy", "series": "Pairs of H in oxygen vacancies in amorphous In–Ga–Zn oxide (In:Ga:Zn = 2:1:3), from site to site", "method": "Plane-wave PAW DFT in our DFT code, at the one k-point (¼, ¼, ¼) and at the film's own fixed lattice. r²SCAN found the structures, with the middle of a smooth cutoff at 330 eV in the searches and then at 540 eV. HSE06, DD-PBE0 and HISS are single points at those structures, at 510 eV. DD-PBE0 has 1/ε∞ = 0.26 of exact exchange, by the film's calculated ε∞, and HISS is a double range-separated hybrid. An even number of electrons was relaxed without spin, and then tested for a lower magnetic state in r²SCAN, but in the hybrids only at saddles with a narrow gap. \"HSE06, relaxed\" is no single point, but has each structure converged again in HSE06. At each charge DFT relaxed starting structures about the site, and for a full shell that stayed there a learned potential proposed more. The lowest form at the site was taken, which needn't be the lowest in the cell. Where hops were searched, it then settled, step by step, into any lower minimum that it reaches with its electrons kept, either over less than 0.2 eV or, if that minimum is no hop away, by a way no higher than its lowest hop. Values are for the settled form unless they say otherwise. At charge 0 only forms with both H on metals were searched, and others may lie lower. At +2, which was searched less widely, the pair is H₂, or one H on metal with a hydroxyl near it. A hop moves an O or H by over 1.5 Å to another site, or changes what an H is bonded to. It keeps any trapped electrons at every minimum and saddle on its way, and in r²SCAN has a barrier back of at least 0.15 eV. Its barrier is r²SCAN's highest saddle over the start, with no zero-point energy or correction for images. Where it has several, those within 0.1 eV of that one were tested too, and some lower ones, as where its prefactor is large. Its rate adds the waiting time over any of them that lengthens the wait by a quarter or more in some method. An untested one may still be the slowest. A rate is along that one way, and counts no time in any minimum but the start. A hop's end may fall further. A single hop may be undone, so these aren't the activation energies of diffusion. Climbing-image nudged elastic bands (NEBs) ran towards the likeliest neighbouring minima. A saddle was sought at each hump, and any that converged was relaxed down both sides, until saddles, or NEBs with no hump, joined the two ends, or a few rounds had run. The lowest hops found are given, with each sort of end in turn. Rates are from harmonic transition-state theory with quantum modes and no thermal expansion, times Skodje and Truhlar's tunnelling factor for a parabolic barrier. A prefactor is one saddle's rate divided by exp(−barrier/kT), so it includes the zero-point energy, which the barrier leaves out. Every method's rate has r²SCAN's prefactor, in which any other mode within 15 cm⁻¹ of zero counts as 15. The modes are the whole cell's, at the lower cutoff. Structures and charges are r²SCAN's. In, Ga and Zn count as bonded to O within 2.65, 2.35 and 2.5 Å, and to H within 2.45, 2.2 and 2.25. A bond to O is broken or made if it passes that by 0.15 Å on both sides. Coordinates are in Å from the O, the vacant site, the H or the middle of two H.", "film's_making": "The film is modelled by 7 cubic, periodic and stoichiometric cells of 162 atoms, with no surface and no hydrogen of their own. A learned potential cooled each from a melt, at 10 K/ps from 1,900 to 700 K, at no pressure. 3 more of this film's cells were dropped for beginning to crystallise. r²SCAN relaxed the cells to zero pressure, though a cube keeps a shear stress of about 1 GPa, and aged them: it put a vacancy (neutral, and +2) or a proton at each O, or a hydride beside each metal atom, relaxed, undid that and relaxed again, and kept any form that was over 0.04 eV lower with no O–O or metal–metal bond. A wider search can still find lower ones. A sputtered or ALD film isn't made so, and its structure may differ.", "known_errors": "At 34 sites r²SCAN's search was repeated with twice the effort and another seed. Of their 50 lowest barriers, 37 stayed within 0.05 eV. The rest moved by a median of 24%, and three several-fold, mostly as the defect began in another form. At the full cutoff and with opposite finite differences, 12 hops' r²SCAN prefactors moved by 0.08 of a decade (root mean square; 20%), but the harmonic approximation itself wasn't tested. Converged again in cells eight times as large, in r²SCAN at the lower cutoff, 61 barriers moved by 0.10 eV (root mean square; 12% of their mean), and most where the defect rearranges the film widely. Nine more had saddles whose filled level lay over r²SCAN's conduction edge or within 0.3 eV of it, and at least four of those ionised. Even with their electrons kept at the defect, the nine fell by 25% on average (17% in HSE06 at those structures), and two by over 75%. At the same structures, 31 r²SCAN barriers differed in VASP by 0.05 eV (root mean square; 6%). Against the RPA at the same structures, 36 barriers of defects with H were on average 12% lower in r²SCAN, and 7 to 8% in HSE06 and DD-PBE0, while HISS's scattered by 12%. For 24 of bare vacancies, the root mean square difference was 5% in HSE06 and DD-PBE0, 10% in r²SCAN and 14% in HISS.", "lab_check": "We found no measured barrier or rate that is known to be this defect's, so these values are unchecked. Models of films' anneals and transistors' drift that were built on like calculations have missed their tests against measurements.", "cell": {"atoms": "In24 Ga12 Zn36 O90", "side_Å": 12.56, "film's_density_g/cm³": 6.06}, "site": "cell 6, site 119 (In3Zn), an O that was chosen at random, apart from its cell's others", "charges": [{"charge": "0", "start": {"vacant_O_site_in_the_perfect_film": {"its_metals_(and_how_many_O_each_has)": "In at 2.05 Å (5 O), Zn at 2.16 Å (5 O), In at 2.28 Å (6 O), In at 2.29 Å (6 O)", "Bader_charge_e": -1.27, "electron's_potential_energy_over_the_mean_at_O_eV": 0.33}, "hydrogen_is": "two H on metals", "hydrogen": [{"nearest_O_Å": 2.475, "its_metals": "In at 1.76 Å (4 O), Zn at 1.99 Å (4 O)", "other_H_Å": 2.174, "Bader_charge_e": -0.4}, {"nearest_O_Å": 2.486, "its_metals": "In at 1.82 Å (4 O), Zn at 1.83 Å (4 O)", "other_H_Å": 2.174, "Bader_charge_e": -0.45}]}, "search": "31 relaxations at neighbouring places, 18 NEBs and 24 saddles", "ionising": "It can give electrons to the conduction band, as it becomes one H on metal and a hydroxyl. In r²SCAN the lowest such way found has its top 0.56 eV over the start. That is only an upper bound, and has no rate, since the band lies well over its true edge at this k-point.", "hops": [{"hop": "H moves among the metals", "saddles_on_the_way": 1, "H_moves_Å": [0.82, 2.6], "film's_change": {"furthest_move": "O by 1.18 Å", "move_over_0.5_Å": "3 O and 1 Zn", "bonds_broken": "1 In–O and 1 Zn–O", "bonds_made": "3 In–O"}, "saddle": {"its_unstable_mode_moves_most": "H", "hydrogen": [{"nearest_O_Å": 2.427, "its_metals": "In at 1.74 Å (4 O), In at 2.13 Å (5 O)", "other_H_Å": 2.227, "Bader_charge_e": -0.4}, {"nearest_O_Å": 2.392, "its_metals": "In at 1.71 Å (4 O)", "other_H_Å": 2.227, "Bader_charge_e": -0.32}], "atoms_within_3.5_Å_of_the_moving_H_xyz": "H 0.00 0.00 0.00; In -0.23 0.27 -1.67; H 0.10 -2.17 0.49; O 1.99 1.25 0.44; Zn 1.96 -0.50 1.37; O 0.32 -0.54 2.39; O -1.35 2.02 0.67; Zn 0.49 2.46 0.74; Zn -1.43 0.77 2.12; O 0.94 -1.49 -2.20; O -2.19 -0.32 -1.96; O -2.48 -0.84 1.56; Zn -2.74 -1.33 -0.31; In 0.27 -3.13 -0.96; In -1.04 -2.22 2.29; O -0.18 2.20 -2.62", "imaginary_wavenumber_cm⁻¹": 69}, "end": {"hydrogen_is": "two H on metals", "hydrogen": [{"nearest_O_Å": 2.477, "its_metals": "In at 1.78 Å (4 O), In at 2.15 Å (5 O)", "other_H_Å": 3.319, "Bader_charge_e": -0.43}, {"nearest_O_Å": 2.102, "its_metals": "In at 1.70 Å (4 O)", "other_H_Å": 3.319, "Bader_charge_e": -0.35}]}, "end_over_the_start_eV": {"r²SCAN": 0.06, "HSE06": 0.03, "DD-PBE0": 0.02, "HISS": -0.15, "HSE06, relaxed": 0.04}, "barrier_eV": {"r²SCAN": 0.27, "HSE06": 0.18, "DD-PBE0": 0.16, "HISS": -0.04, "HSE06, relaxed": 0.19}, "barrier's_range_across_methods": {"eV": 0.31, "percent_of_their_mean": 201}, "zero-point_change_eV": 0.06, "rates": {"100 °C": {"prefactor_THz": 0.15, "log10_of_the_rate_per_second": {"r²SCAN": 7.5, "HSE06": 8.8, "DD-PBE0": 9.0, "HSE06, relaxed": 8.6}, "range_in_decades": 1.5, "H's_rate_over_D's": 1.1}, "250 °C": {"prefactor_THz": 0.21, "log10_of_the_rate_per_second": {"r²SCAN": 8.7, "HSE06": 9.6, "DD-PBE0": 9.8, "HSE06, relaxed": 9.5}, "range_in_decades": 1.0, "H's_rate_over_D's": 1.0}, "400 °C": {"prefactor_THz": 0.25, "log10_of_the_rate_per_second": {"r²SCAN": 9.4, "HSE06": 10.1, "DD-PBE0": 10.2, "HSE06, relaxed": 10.0}, "range_in_decades": 0.8, "H's_rate_over_D's": 1.0}}, "notes": ["No rate is given where the highest saddle counted, with its zero-point energy, is under 2kT, or where it would pass kT/h, as the theory then fails."]}, {"hop": "H moves among the metals", "saddles_on_the_way": 1, "H_moves_Å": [1.96, 1.45], "film's_change": {"furthest_move": "Zn by 0.44 Å"}, "saddle": {"its_unstable_mode_moves_most": "H", "hydrogen": [{"nearest_O_Å": 2.246, "its_metals": "Zn at 1.76 Å (4 O), In at 2.02 Å (4 O), Zn at 2.04 Å (4 O)", "other_H_Å": 2.354, "Bader_charge_e": -0.47}, {"nearest_O_Å": 2.407, "its_metals": "In at 1.97 Å (4 O), Zn at 2.08 Å (4 O), In at 2.28 Å (5 O)", "other_H_Å": 2.354, "Bader_charge_e": -0.5}], "atoms_within_3.5_Å_of_the_moving_H_xyz": "H 0.00 0.00 0.00; Zn 0.11 1.00 1.44; In -1.45 -1.19 -0.76; Zn 1.69 -1.09 -0.38; O 1.61 -0.44 1.50; H -2.33 0.29 0.22; O -0.96 0.49 -2.13; O 0.30 -2.56 -0.08; Zn 1.01 0.56 -2.43; O -0.25 2.68 0.14; In -1.97 2.11 -1.10; O 2.17 1.71 -1.42; O 1.45 -1.42 -2.36; O -1.50 1.13 2.53; In 0.68 -2.29 2.10; O -1.44 -2.11 2.21", "imaginary_wavenumber_cm⁻¹": 223}, "end": {"hydrogen_is": "two H on metals", "hydrogen": [{"nearest_O_Å": 2.34, "its_metals": "Zn at 1.71 Å (4 O), Zn at 1.90 Å (4 O), Zn at 2.05 Å (4 O)", "other_H_Å": 2.675, "Bader_charge_e": -0.46}, {"nearest_O_Å": 2.415, "its_metals": "In at 1.78 Å (4 O), In at 2.16 Å (5 O)", "other_H_Å": 2.675, "Bader_charge_e": -0.44}]}, "end_over_the_start_eV": {"r²SCAN": 0.23, "HSE06": 0.22, "DD-PBE0": 0.22, "HISS": 0.2, "HSE06, relaxed": 0.23}, "barrier_eV": {"r²SCAN": 0.43, "HSE06": 0.46, "DD-PBE0": 0.46, "HISS": 0.55, "HSE06, relaxed": 0.47}, "barrier's_range_across_methods": {"eV": 0.12, "percent_of_their_mean": 25}, "zero-point_change_eV": -0.08, "rates": {"100 °C": {"prefactor_THz": 210.0, "log10_of_the_rate_per_second": {"r²SCAN": 8.5, "HSE06": 8.1, "DD-PBE0": 8.1, "HISS": 6.9, "HSE06, relaxed": 8.0}, "range_in_decades": 1.6, "H's_rate_over_D's": 1.8}, "250 °C": {"prefactor_THz": 130.0, "log10_of_the_rate_per_second": {"r²SCAN": 10.0, "HSE06": 9.7, "DD-PBE0": 9.7, "HISS": 8.9, "HSE06, relaxed": 9.6}, "range_in_decades": 1.1, "H's_rate_over_D's": 1.5}, "400 °C": {"prefactor_THz": 110.0, "log10_of_the_rate_per_second": {"r²SCAN": 10.8, "HSE06": 10.6, "DD-PBE0": 10.6, "HISS": 9.9, "HSE06, relaxed": 10.5}, "range_in_decades": 0.9, "H's_rate_over_D's": 1.4}}}, {"hop": "from two H on metals to one H on metal and a hydroxyl", "saddles_on_the_way": 1, "H_moves_Å": [2.55, 0.27], "film's_change": {"furthest_move": "O by 0.60 Å", "move_over_0.5_Å": "1 O", "bonds_broken": "1 In–O and 1 Zn–O"}, "saddle": {"its_unstable_mode_moves_most": "H", "hydrogen": [{"nearest_O_Å": 1.441, "next_O_Å": 2.7, "between_those_O_Å": 3.34, "nearest_O's_metals": "Zn at 1.98 Å (4 O), In at 2.18 Å (6 O), In at 2.21 Å (6 O)", "its_metals": "In at 1.83 Å (3 O), In at 2.43 Å (6 O)", "other_H_Å": 3.401, "Bader_charge_e": 0.0}, {"nearest_O_Å": 2.553, "its_metals": "In at 1.93 Å (5 O), In at 2.14 Å (3 O)", "other_H_Å": 3.401, "Bader_charge_e": -0.5}], "atoms_within_3.5_Å_of_the_moving_H_xyz": "H 0.00 0.00 0.00; O 1.14 -0.87 0.18; In -1.34 1.00 -0.75; In 0.96 -0.08 2.24; Zn 2.36 0.62 -0.31; In 0.87 -1.39 -1.92; O -1.13 0.06 2.46; O -1.33 -0.45 -2.41; O 1.70 1.75 1.36; O 1.79 0.63 -2.19; O -2.52 -1.88 0.19; O -0.63 2.65 -1.98; H -1.94 2.78 0.27", "imaginary_wavenumber_cm⁻¹": 790}, "end": {"hydrogen_is": "one H on metal and a hydroxyl", "hydrogen": [{"nearest_O_Å": 0.987, "next_O_Å": 2.61, "between_those_O_Å": 3.24, "nearest_O's_metals": "Zn at 2.14 Å (4 O), In at 2.25 Å (6 O), In at 2.36 Å (6 O)", "other_H_Å": 4.201, "Bader_charge_e": 0.5}, {"nearest_O_Å": 2.564, "its_metals": "In at 1.86 Å (5 O), Zn at 2.07 Å (4 O), In at 2.32 Å (3 O)", "other_H_Å": 4.201, "Bader_charge_e": -0.49}], "trapped_electrons": {"of_the_highest_filled_level": "In with 3 O has 25% (and gains 0.89 e)"}}, "end_over_the_start_eV": {"r²SCAN": 0.04, "HSE06": -0.05, "DD-PBE0": -0.02, "HISS": 0.1, "HSE06, relaxed": -0.05}, "barrier_eV": {"r²SCAN": 0.57, "HSE06": 0.58, "DD-PBE0": 0.59, "HISS": 0.68, "HSE06, relaxed": 0.58}, "barrier's_range_across_methods": {"eV": 0.11, "percent_of_their_mean": 19}, "zero-point_change_eV": -0.07, "rates": {"100 °C": {"prefactor_THz": 100.0, "log10_of_the_rate_per_second": {"HSE06": 6.2, "DD-PBE0": 6.0, "HISS": 4.8, "HSE06, relaxed": 6.2}, "range_in_decades": 1.4, "H's_rate_over_D's": 2.8}, "250 °C": {"prefactor_THz": 49.0, "log10_of_the_rate_per_second": {"HSE06": 8.1, "DD-PBE0": 8.0, "HISS": 7.1, "HSE06, relaxed": 8.1}, "range_in_decades": 1.0, "H's_rate_over_D's": 2.0}, "400 °C": {"prefactor_THz": 35.0, "log10_of_the_rate_per_second": {"HSE06": 9.2, "DD-PBE0": 9.1, "HISS": 8.4, "HSE06, relaxed": 9.2}, "range_in_decades": 0.8, "H's_rate_over_D's": 1.7}}, "notes": ["At the saddle, in r²SCAN, the highest filled level lies over the conduction edge or within 0.3 eV of it, so in a larger cell the band may take its electrons.", "At the end, in r²SCAN and HSE06, the highest filled level lies over the conduction edge or within 0.3 eV of it, so in a larger cell the band may take its electrons."]}]}], "note_on_the_runs": "A run of rough relaxations has up to four, with the time of all and the steps of the longest.", "run_times": ["rough r²SCAN relaxations of a search, in our DFT code, 8 runs (163 atoms): 178 to 563 s each on 8 vCPUs (AMD EPYC).", "rough r²SCAN bands, with their saddles and descents, in our DFT code, 18 runs (163 atoms): 53 to 2,628 s each on 8 vCPUs (AMD EPYC, Intel Xeon).", "r²SCAN saddle search and single point, in our DFT code, 4 runs (163 atoms): 149 to 201 s each on 8 vCPUs (AMD EPYC).", "single points in HSE06, DD-PBE0, HISS, with the search for lower states, in our DFT code, 5 runs (163 atoms): 34 to 42 s each on one H200.", "HSE06 saddle search and single point, in our DFT code, 2 runs (163 atoms): 23 s each on one H200.", "r²SCAN relaxation and single point, in our DFT code, 3 runs (163 atoms): 128 to 166 s each on 8 vCPUs (AMD EPYC).", "HSE06 relaxation and single point, in our DFT code, 3 runs (163 atoms): 20 to 21 s each on one H200.", "the whole cell's rough r²SCAN force constants, by finite differences, in our DFT code, 4 runs (163 atoms): 144 to 172 s each on one H200.", "single points in HSE06, DD-PBE0, HISS, with the search for lower states, in our DFT code (163 atoms): 2,712 s on 16 vCPUs (AMD EPYC).", "HSE06 saddle search and single point, in our DFT code (163 atoms): 821 s on 16 vCPUs (AMD EPYC)."]}